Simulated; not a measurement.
{"formula": "Y5AgSn3", "space_group": "P6_3/mcm", "property": "magnetic ground state among collinear orders", "method": {"name": "r²SCAN", "program": "dft", "known_error": "On metals with no moment on V to Ni or in an f shell in our tests, it told rightly whether a magnet has a net moment or is an antiferromagnet in 4 of 7, gave moments to 7 of 18 that have no magnetic order, and made weak magnets' moments several times too large. Its competing phases and elements may have used any of our builds. Put on one zero, their energies agreed within 0.13 meV per atom in nine of ten, but about one magnetic run in fifty ended in another state."}, "notes": ["The moments are spins alone, and a site's is that within a sphere whose radius is about 0.4 of its atom's shortest bond.", "A label such as Y1 counts that element's sites, in the structure's order.", "The values with spin–orbit coupling rest on a further run, with no atom moved and the spins started along c. All the others leave it out.", "The polarisation is averaged over about 0.1 eV."], "caution": "Some of these results are doubtful; see the notes after them.", "values": {"magnetic_order": "ferromagnetic", "kind_of_order_is_decided_in_this_method": false, "net_moment_μB_per_formula_unit": 1.56, "magnetisation_T": 0.075, "site_moments_μB": {"Y1": 0.23, "Y2": 0.12, "Sn": -0.06}, "spin_polarisation_at_fermi_level_percent": 36, "with_spin_orbit": {"sizes_of_spin_moments_μB": {"Y": 0.16}, "net_spin_moment_μB_per_formula_unit": 1.57}, "without_it_on_the_same_k_points": {"sizes_of_spin_moments_μB": {"Y": 0.16}, "net_spin_moment_μB_per_formula_unit": 1.57}, "list_of_orders": [{"order": "parallel spins", "energy_meV_per_magnetic_atom": 0}, {"order": "no moments", "energy_meV_per_magnetic_atom": 4.4}]}, "structure": {"cell": {"a": 9.177, "c": 6.637}, "sites": [["Y", "4d", "1/3", "2/3", 0], ["Y", "6g", 0.2717, 0, 0.25], ["Ag", "2b", 0, 0, 0], ["Sn", "6g", 0.6173, 0, 0.25]], "relaxed_in": "r²SCAN", "starting_structure": "a guess, made by putting other elements into another crystal's structure, and relaxing or resizing it with learned potentials"}, "ground_state": {"method": "r²SCAN", "program": "dft", "energy_above_hull_meV_per_atom": 18}, "notes_on_the_results": {"notes": ["By their coarse meshes of k-points, the list's energies can be several meV off.", "The magnetic order is undecided, since the lowest states are too close to rank with confidence. One of them has no moments, and the values are for another. DFT often gives a metal weak moments that the real one lacks, so this one's may not be real.", "No state is clearly lower than this one, of those found from 13 collinear starts. The list's distances and energies, per Y, are from rougher runs with fewer k-points, on the structure relaxed from parallel spins. With the two compared states relaxed and with the full k-points, the best other state lies 2.8 meV per Y higher. One rougher run, whose opposed spins are slight within the atomic spheres, ended 3.3 meV per Y above parallel spins, and isn't counted among the other states."]}}